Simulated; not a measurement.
{"subject": "Diffusion of S in place of Ni, with one Ni vacancy, along the (110) twin boundary of NiSi (MnP type)", "series": ["Vacancies, alone or with a guest, diffusing along the (110) twin boundary of NiSi (MnP type), in which the moving element changes", "Diffusion of S in place of Ni, with one Ni vacancy, along grain boundaries of NiSi (MnP type), in which the boundary changes"], "method": "Plane-wave PAW r²SCAN, at a cutoff of 480 eV, with no spin–orbit coupling, zero-point energy, tunnelling or entropy. The periodic cell has 144 sites and one defect, 8.3 Å from its images. Its size is fixed, as are the atoms at its second boundary, 12.5 Å away. The perfect crystal's cell has 96 sites, and meshes that are about as dense. A learned potential proposed the defect's forms and the hops between them, some of several atoms at once, within about 4.5 Å of the boundary. An optimiser of ours then relaxed on r²SCAN's forces the forms that might be lowest, and the forms and saddles of the lowest routes, aiming at 0.03 eV/Å, on 6 k-points and with a Gaussian smearing of 0.25 eV. Those runs had no spin. It passed by those of the host's hops that the potential, corrected by the case's DFT results, put about 0.3 eV or more under their route's top. For some lesser hop it found only a path that stays under the route's top, and no saddle. Hops in which atoms pass from site to site in a ring round the cell, or that take an antisite about half its width from the rest of the defect, were left out. Each relaxed hop was traced from end to end, in steps that move no atom by more than about 1 Å, so a short one may have no points but its ends and its top. No frequencies were calculated. Each energy is a single point on 36 k-points, with a search for lower electronic states, extrapolated from a smearing of 0.15 eV. There the program solves a few k-points and interpolates to the rest, and the search's trials take a coarser mesh. The other methods are such single points on r²SCAN's deciding structures, on 36 k-points, scaled to their own volume of NiSi: PBEsol (360 eV, lengths × 0.9978) and RPBE (360 eV, lengths × 1.0162). Lengths, charges and moments are r²SCAN's. A route is a chain of hops that carries S on without end, at least partly along the named direction, and its migration barrier is its highest point over that defect's lowest form. A guest and its vacancy or extra atom travel together, within about half the cell's width, so routes on which they part are left out. Of the host's atoms only Ni was sent from site to site, so forms and routes with antisites weren't sought, though any that turned up count. They could raise or lower the barrier. Each migration barrier counts from the lowest state in its own cell, so where the boundary binds the mover it can have a higher one than the crystal and still carry more.", "known_errors": "In random cases without a gap, a second search, twice as hard and on another potential, changed the easiest direction's value by 0.03 eV on average (2% of the mean value), and by over 0.1 eV in 4 of 32, and the other direction's by 0.02 eV on average (1% of the mean value), and by over 0.1 eV in 3 of 32. In tests, mostly of metals' grain boundaries, a new search in a cell of about twice the area changed the easiest direction's value by 0.15 eV on average (8% of the mean value), and by over 0.1 eV in 7 of 12, and the other direction's by 0.13 eV on average (6% of the mean value), and by over 0.1 eV in 3 of 11. One ordered boundary or interface at 0 K isn't a real one, which is more disordered and has many routes. ", "lab_check": "Too few measurements could be compared to pass or fail our migration barriers in conducting compounds. The mean error of r²SCAN was 1.56 eV for 3 loosely measured activation energies of guests in films of TiN (205% of their size, with all of ours too high). Such measurements disagree widely, and a film may have open gaps between its grains.", "clean_boundary": {"method": "r²SCAN", "crystal": "MnP type", "disorientation_deg": 66.63, "energy_J_m2": 0.647, "excess_volume_A": -0.05, "work_of_separation_J_m2": 3.24, "roomiest_hole_radius_A": 1.94, "roomiest_hole_radius_in_the_bulk_A": 1.93, "repeat_in_coincidence_cells": 1, "found_by": "A search of 999 trials on interatomic potentials, ranked by the learned PET-MAD, varied the grains' slide, the boundary's number of atoms and its repeat, at the crystal's composition. r²SCAN relaxed the lowest candidates, and this is the lowest of those that ended soundly, or the simplest that ties with it."}, "doubts": ["Some of these results are doubtful; see the notes after them."], "in_the_perfect_crystal": [{"defect": "S in place of Ni, with one Ni vacancy", "searched": {"PET-MAD": {"starts": 44, "forms": 37, "paths": 223}, "r²SCAN": {"forms": 5, "paths": 4, "further_tops_looked_at": 1}}, "forms": [{"form": "A", "S": {"neighbours_A": {"Si": [2.15, 2.15, 2.18]}, "next_atom_beyond_those_A": 2.84, "Voronoi_volume_A3": 15.7, "from_the_nearest_Ni_site_A": 1.06, "Bader_charge_e": -1.65}, "emptiest_Ni_site_before_it_was_emptied": {"neighbours_A": {"Si": [2.26, 2.31, 2.31, 2.36, 2.39, 2.39], "Ni": [2.64, 2.64, 2.69, 2.69]}, "next_atom_beyond_those_A": 3.34, "Voronoi_volume_A3": 11.5}, "nearest_atom_to_that_site_now_A": 1.59, "S_to_that_A": 1.59, "over_the_lowest_form_eV": {"r²SCAN": 0.0}}, {"form": "B", "S": {"neighbours_A": {"Si": [2.1, 2.18, 2.33], "Ni": [2.2]}, "next_atom_beyond_those_A": 2.75, "Voronoi_volume_A3": 14.4, "from_the_nearest_Ni_site_A": 1.49, "Bader_charge_e": -1.51}, "emptiest_Ni_site_before_it_was_emptied": {"neighbours_A": {"Si": [2.26, 2.31, 2.31, 2.36, 2.39, 2.39], "Ni": [2.64, 2.64, 2.69, 2.69]}, "next_atom_beyond_those_A": 3.34, "Voronoi_volume_A3": 11.5}, "nearest_atom_to_that_site_now_A": 1.55, "S_to_that_A": 1.55, "over_the_lowest_form_eV": {"r²SCAN": 0.5}}, {"form": "C", "S": {"neighbours_A": {"Si": [2.12, 2.13, 2.35], "Ni": [2.16]}, "next_atom_beyond_those_A": 2.88, "Voronoi_volume_A3": 14.1, "from_the_nearest_Ni_site_A": 1.26, "Bader_charge_e": -1.52}, "emptiest_Ni_site_before_it_was_emptied": {"neighbours_A": {"Si": [2.26, 2.31, 2.31, 2.36, 2.39, 2.39], "Ni": [2.64, 2.64, 2.69, 2.69]}, "next_atom_beyond_those_A": 3.34, "Voronoi_volume_A3": 11.5}, "nearest_atom_to_that_site_now_A": 2.0, "S_to_that_A": 2.12, "over_the_lowest_form_eV": {"r²SCAN": 0.91}}, {"form": "D", "S": {"neighbours_A": {"Si": [2.14, 2.18, 2.33, 2.57], "Ni": [2.22]}, "next_atom_beyond_those_A": 3.17, "Voronoi_volume_A3": 14.5, "from_the_nearest_Ni_site_A": 1.58, "Bader_charge_e": -1.5}, "emptiest_Ni_site_before_it_was_emptied": {"neighbours_A": {"Si": [2.26, 2.31, 2.31, 2.36, 2.39, 2.39], "Ni": [2.64, 2.64, 2.69, 2.69]}, "next_atom_beyond_those_A": 3.34, "Voronoi_volume_A3": 11.5}, "nearest_atom_to_that_site_now_A": 1.76, "S_to_that_A": 1.88, "host_atoms_well_off_their_sites": 1, "over_the_lowest_form_eV": {"r²SCAN": 1.78}}], "main_hops": [{"hop": 1, "between_forms": ["B", "B"], "atoms_that_move_A": [["S", 1.42]], "S_at_the_top": {"neighbours_A": {"Si": [2.17, 2.18]}, "next_atom_beyond_those_A": 2.51, "Voronoi_volume_A3": 14.4, "Bader_charge_e": -1.33}, "top_over_its_two_ends_eV": {"r²SCAN": [0.66, 0.66]}, "top_over_the_lowest_form_eV": {"r²SCAN": 1.15}}, {"hop": 2, "between_forms": ["C", "D"], "atoms_that_move_A": [["Ni", 2.02]], "Ni_at_the_top": {"neighbours_A": {"S": [2.12], "Si": [2.13, 2.25, 2.27, 2.62], "Ni": [2.42, 2.59]}, "next_atom_beyond_those_A": 3.07, "Voronoi_volume_A3": 12.5, "Bader_charge_e": -0.4}, "top_over_its_two_ends_eV": {"r²SCAN": [1.23, 0.37]}, "top_over_the_lowest_form_eV": {"r²SCAN": 2.14}}], "lowest_route_in_any_direction": {"hops_in_a_repeat": 12, "repeat_A": 3.34, "highest_hop": 2, "migration_barrier_eV": {"r²SCAN": 2.14, "PBEsol": 1.97, "RPBE": 1.83}}}], "at_the_boundary": [{"defect": "S in place of Ni, with one Ni vacancy", "searched": {"PET-MAD": {"starts": 148, "forms": 247, "paths": 615}, "r²SCAN": {"forms": 20, "paths": 11, "further_tops_looked_at": 31}}, "forms": [{"form": "A", "S": {"height_A": 2.11, "neighbours_A": {"Si": [2.13, 2.16, 2.17]}, "next_atom_beyond_those_A": 2.88, "Voronoi_volume_A3": 15.5, "from_the_nearest_Ni_site_A": 1.23, "Bader_charge_e": -1.66}, "emptiest_Ni_site_before_it_was_emptied": {"height_A": 2.86, "neighbours_A": {"Si": [2.28, 2.28, 2.33, 2.35, 2.37, 2.44], "Ni": [2.62, 2.67, 2.67, 2.7]}, "next_atom_beyond_those_A": 3.27, "Voronoi_volume_A3": 11.5}, "nearest_atom_to_that_site_now_A": 1.46, "S_to_that_A": 1.46, "over_the_lowest_form_eV": {"r²SCAN": 0.0}}, {"form": "B", "S": {"height_A": 0.07, "neighbours_A": {"Si": [2.18, 2.19, 2.21], "Ni": [2.22]}, "next_atom_beyond_those_A": 3.09, "Voronoi_volume_A3": 15.2, "from_the_nearest_Ni_site_A": 1.92, "Bader_charge_e": -1.46}, "emptiest_Ni_site_before_it_was_emptied": {"height_A": 1.33, "neighbours_A": {"Si": [2.28, 2.29, 2.33, 2.35, 2.4, 2.64], "Ni": [2.62, 2.65, 2.66, 2.66, 2.7]}, "next_atom_beyond_those_A": 3.34, "Voronoi_volume_A3": 11.4}, "nearest_atom_to_that_site_now_A": 1.87, "S_to_that_A": 2.11, "host_atoms_well_off_their_sites": 2, "over_the_lowest_form_eV": {"r²SCAN": 0.27}}, {"form": "C", "S": {"height_A": 1.72, "neighbours_A": {"Ni": [2.16], "Si": [2.24, 2.25, 2.26, 2.51]}, "next_atom_beyond_those_A": 2.91, "Voronoi_volume_A3": 13.4, "from_the_nearest_Ni_site_A": 0.65, "Bader_charge_e": -1.43}, "emptiest_Ni_site_before_it_was_emptied": {"height_A": 2.86, "neighbours_A": {"Si": [2.28, 2.28, 2.33, 2.35, 2.37, 2.44], "Ni": [2.62, 2.67, 2.67, 2.7]}, "next_atom_beyond_those_A": 3.27, "Voronoi_volume_A3": 11.5}, "nearest_atom_to_that_site_now_A": 2.02, "S_to_that_A": 3.66, "over_the_lowest_form_eV": {"r²SCAN": 1.06}}, {"form": "D", "S": {"height_A": 1.61, "neighbours_A": {"Ni": [2.2], "Si": [2.2, 2.29, 2.3]}, "next_atom_beyond_those_A": 2.64, "Voronoi_volume_A3": 13.7, "from_the_nearest_Ni_site_A": 0.61, "Bader_charge_e": -1.38}, "emptiest_Ni_site_before_it_was_emptied": {"height_A": 0.01, "neighbours_A": {"Si": [2.28, 2.29, 2.3, 2.33, 2.35, 2.4], "Ni": [2.6, 2.62, 2.66, 2.77]}, "next_atom_beyond_those_A": 3.25, "Voronoi_volume_A3": 11.2}, "nearest_atom_to_that_site_now_A": 1.78, "S_to_that_A": 3.51, "over_the_lowest_form_eV": {"r²SCAN": 1.13}}], "main_hops": [{"hop": 1, "between_forms": ["B", "D"], "atoms_that_move_A": [["S", 1.95], ["Si", 1.3], ["Ni", 1.09]], "S_at_the_top": {"height_A": 1.35, "neighbours_A": {"Si": [2.2, 2.28, 2.31, 2.63], "Ni": [2.23]}, "next_atom_beyond_those_A": 3.02, "Voronoi_volume_A3": 14.3}, "top_over_its_two_ends_eV": {"r²SCAN": [1.43, 0.58]}, "top_over_the_lowest_form_eV": {"r²SCAN": 1.7}}, {"hop": 2, "between_forms": ["C", "D"], "atoms_that_move_A": [["Ni", 3.32]], "Ni_at_the_top": {"height_A": 0.91, "neighbours_A": {"Si": [2.2, 2.23, 2.3, 2.39, 2.4], "Ni": [2.37, 2.42]}, "next_atom_beyond_those_A": 2.94, "Voronoi_volume_A3": 11.8, "Bader_charge_e": -0.59}, "top_over_its_two_ends_eV": {"r²SCAN": [1.29, 1.23]}, "top_over_the_lowest_form_eV": {"r²SCAN": 2.36}}], "lowest_route_along_[001]": {"highest_hop": 2, "migration_barrier_eV": {"r²SCAN": 2.36, "PBEsol": 2.15, "RPBE": 2.08}}, "lowest_route_along_[1-10]": {"highest_hop": 2, "migration_barrier_eV": {"r²SCAN": 2.36, "PBEsol": 2.15, "RPBE": 2.08}}}], "result": {"in the perfect crystal": {"migration_barrier_eV": {"r²SCAN": 2.14, "PBEsol": 1.97, "RPBE": 1.83}}, "along [001]": {"migration_barrier_eV": {"r²SCAN": 2.36, "PBEsol": 2.15, "RPBE": 2.08}}, "along [1-10]": {"migration_barrier_eV": {"r²SCAN": 2.36, "PBEsol": 2.15, "RPBE": 2.08}}, "segregation_energy_eV_negative_if_bound": {"r²SCAN": -0.86, "PBEsol": -0.85, "RPBE": -0.82}, "easiest_top_over_the_lowest_state_in_the_perfect_crystal_eV": {"r²SCAN": 1.5, "PBEsol": 1.3, "RPBE": 1.25}, "easiest_direction_less_the_perfect_crystal_eV": {"r²SCAN": 0.21, "PBEsol": 0.17, "RPBE": 0.24}, "agreement": "The methods agree on the sign. In r²SCAN, PBEsol and RPBE the migration barrier is higher along the boundary. They span 0.07 eV, or 29% of the largest.", "with_the_segregation_energy_counted": {"about": "That difference plus the segregation energy is the change in the activation energy of the flux that this defect carries, while it's dilute and in equilibrium with the perfect crystal. A strongly bound one soon fills its sites, and then gains less. Another defect may carry more.", "easiest_direction_less_the_perfect_crystal_eV": {"r²SCAN": -0.65, "PBEsol": -0.67, "RPBE": -0.58}, "agreement": "The methods agree on the sign. In r²SCAN, PBEsol and RPBE that flux has a lower activation energy along the boundary. They span 0.09 eV, or 13% of the largest."}, "log10_rates": {"about": "The common logarithm of (kT/h) exp(−E/kT), per second, with that migration barrier as E. The prefactor is assumed, and entropies and correlation are left out, so it may be off by a few powers of ten. It's for a defect that is already there.", "at_100_C": {"easiest direction": {"r²SCAN": -19.0, "PBEsol": -16.1, "RPBE": -15.2, "spread": 3.8}, "perfect crystal": {"r²SCAN": -16.0, "PBEsol": -13.7, "RPBE": -11.8, "spread": 4.2}}, "at_400_C": {"easiest direction": {"r²SCAN": -4.5, "PBEsol": -2.9, "RPBE": -2.4, "spread": 2.1}, "perfect crystal": {"r²SCAN": -2.9, "PBEsol": -1.6, "RPBE": -0.6, "spread": 2.3}}}}, "structures": {"of": "S in place of Ni, with one Ni vacancy, at the boundary, relaxed in r²SCAN", "cell_A": [[5.5689, 6.1081, 0.0], [-5.5689, 6.1081, 0.0], [0.0, 0.0, 25.0817]], "boundary_at_z_A": 12.54, "symbols": "Si Si Si Si Si Si Si Si Si Si Si Si Ni Ni Ni Ni Ni Ni Ni Ni Ni Ni Ni Ni Si Si Si Si Si Si Si Si Si Si Si Si Si Si Si Si Si Si Si Si Si Si Si Si Si Si Si Si Si Si Si Si Si Si Si Si Si Si Si Si Si Si Si Si Si Si Si Si Si Si Si Si Si Si Si Si Si Si Si Si Ni Ni Ni Ni Ni Ni Ni Ni Ni Ni Ni Ni Ni Ni Ni Ni Ni Ni Ni Ni Ni Ni Ni Ni Ni Ni Ni Ni Ni Ni Ni Ni Ni Ni Ni Ni Ni Ni Ni Ni Ni Ni Ni Ni Ni Ni Ni Ni Ni Ni Ni Ni Ni Ni Ni Ni Ni Ni S", "lowest_form_A": [[4.61, 3.31, 0.41], [3.81, 0.9, 0.97], [0.95, 5.47, 1.93], [3.74, 2.42, 23.15], [1.02, 3.96, 24.11], [1.82, 0.26, 24.67], [4.61, 9.42, 0.41], [3.81, 7.01, 0.97], [0.95, 11.58, 1.93], [3.74, 8.52, 23.15], [1.02, 10.06, 24.11], [1.82, 6.37, 24.67], [5.26, 5.53, 0.01], [3.11, 4.83, 1.3], [0.39, 1.62, 1.34], [3.17, 4.68, 23.75], [0.33, 1.78, 23.78], [2.47, 2.48, 25.08], [5.26, 11.64, 0.01], [3.11, 10.94, 1.3], [0.39, 7.73, 1.34], [3.17, 10.78, 23.75], [0.33, 7.89, 23.78], [2.47, 8.59, 25.08], [1.89, 3.08, 2.23], [4.66, 1.55, 3.26], [3.73, 5.19, 3.63], [0.97, 3.7, 4.62], [1.85, 1.28, 5.1], [4.66, 5.86, 6.06], [3.78, 3.44, 6.39], [0.92, 1.94, 7.46], [1.86, 5.56, 7.9], [4.67, 4.12, 8.87], [3.66, 1.6, 9.27], [0.86, 6.22, 10.31], [2.12, 3.28, 10.44], [4.63, 2.13, 11.58], [3.72, 5.84, 12.16], [1.02, 2.7, 13.12], [1.71, 5.14, 13.49], [4.61, 0.59, 14.47], [3.67, 3.01, 14.79], [0.87, 4.56, 15.81], [1.83, 0.89, 16.25], [4.6, 2.42, 17.23], [3.68, 4.85, 17.64], [0.9, 0.29, 18.64], [1.84, 2.73, 19.02], [4.63, 4.28, 20.0], [3.72, 0.59, 20.45], [0.92, 2.1, 21.46], [1.88, 4.58, 21.82], [4.67, 0.03, 22.85], [1.89, 9.19, 2.23], [4.66, 7.65, 3.25], [3.73, 11.3, 3.63], [0.97, 9.81, 4.63], [1.86, 7.38, 5.07], [4.65, 11.97, 6.06], [3.72, 9.51, 6.42], [0.96, 8.0, 7.44], [1.78, 11.75, 7.83], [4.54, 10.33, 8.68], [3.52, 7.53, 9.22], [0.86, 12.25, 10.3], [1.88, 9.89, 10.66], [4.53, 8.31, 11.86], [3.96, 11.59, 11.85], [0.9, 8.84, 13.06], [1.78, 11.32, 13.48], [4.63, 6.7, 14.51], [3.66, 9.07, 14.84], [0.88, 10.66, 15.81], [1.84, 7.02, 16.2], [4.59, 8.52, 17.25], [3.69, 10.97, 17.64], [0.9, 6.4, 18.63], [1.83, 8.84, 19.02], [4.63, 10.38, 20.0], [3.71, 6.7, 20.45], [0.92, 8.21, 21.46], [1.88, 10.69, 21.82], [4.67, 6.14, 22.85], [5.23, 3.77, 2.73], [2.46, 0.8, 2.87], [0.35, 5.95, 4.16], [3.14, 2.96, 4.18], [5.26, 2.01, 5.51], [2.46, 5.13, 5.55], [0.37, 4.15, 6.9], [3.14, 1.17, 6.98], [5.23, 0.23, 8.34], [2.55, 3.34, 8.24], [3.04, 5.34, 9.91], [2.54, 1.24, 11.39], [5.23, 4.34, 11.23], [3.06, 3.6, 12.49], [0.32, 0.54, 12.53], [2.43, 1.25, 14.02], [5.16, 4.47, 13.89], [0.32, 2.32, 15.37], [3.08, 5.28, 15.4], [5.2, 0.16, 16.72], [2.41, 3.14, 16.76], [0.32, 4.12, 18.08], [3.1, 1.01, 18.16], [5.21, 2.02, 19.52], [2.42, 5.0, 19.56], [0.33, 5.98, 20.89], [3.12, 2.86, 20.93], [5.24, 3.84, 22.22], [2.43, 0.7, 22.36], [5.22, 9.88, 2.73], [2.46, 6.91, 2.86], [0.36, 12.06, 4.15], [3.14, 9.07, 4.18], [5.23, 8.12, 5.48], [2.46, 11.24, 5.57], [0.39, 10.26, 6.93], [3.14, 7.27, 6.95], [5.21, 6.35, 8.35], [2.48, 9.42, 8.39], [0.35, 8.49, 9.65], [3.04, 11.65, 9.69], [2.46, 7.6, 11.19], [2.99, 9.65, 12.68], [0.29, 6.6, 12.54], [2.45, 7.31, 13.86], [5.13, 10.52, 13.85], [0.31, 8.42, 15.33], [3.09, 11.38, 15.4], [5.2, 6.26, 16.74], [2.41, 9.26, 16.76], [0.31, 10.23, 18.08], [3.09, 7.11, 18.16], [5.22, 8.12, 19.52], [2.43, 11.11, 19.56], [0.33, 12.09, 20.9], [3.12, 8.96, 20.92], [5.24, 9.95, 22.22], [2.43, 6.81, 22.36], [-0.0, 3.47, 10.43]], "top_of_the_easiest_route_A": [[4.61, 3.31, 0.41], [3.81, 0.9, 0.97], [0.95, 5.47, 1.93], [3.74, 2.42, 23.15], [1.02, 3.96, 24.11], [1.82, 0.26, 24.67], [4.61, 9.42, 0.41], [3.81, 7.01, 0.97], [0.95, 11.58, 1.93], [3.74, 8.52, 23.15], [1.02, 10.06, 24.11], [1.82, 6.37, 24.67], [5.26, 5.53, 0.01], [3.11, 4.83, 1.3], [0.39, 1.62, 1.34], [3.17, 4.68, 23.75], [0.33, 1.78, 23.78], [2.47, 2.48, 25.08], [5.26, 11.64, 0.01], [3.11, 10.94, 1.3], [0.39, 7.73, 1.34], [3.17, 10.78, 23.75], [0.33, 7.89, 23.78], [2.47, 8.59, 25.08], [1.9, 3.07, 2.24], [4.69, 1.5, 3.27], [3.74, 5.14, 3.64], [0.96, 3.62, 4.65], [1.9, 1.18, 5.11], [4.7, 5.74, 6.09], [3.72, 3.29, 6.44], [0.97, 1.71, 7.47], [1.92, 5.41, 7.84], [4.7, 3.87, 8.85], [4.2, 1.58, 9.12], [0.74, 5.88, 10.24], [1.81, 3.7, 10.65], [3.62, 1.81, 12.13], [4.02, 5.58, 12.06], [0.79, 2.91, 13.05], [1.66, 5.64, 13.37], [4.58, 0.75, 14.5], [3.64, 3.23, 14.89], [0.9, 4.79, 15.86], [1.79, 1.09, 16.27], [4.57, 2.59, 17.25], [3.69, 5.02, 17.63], [0.9, 0.41, 18.64], [1.81, 2.84, 19.04], [4.6, 4.36, 20.01], [3.72, 0.67, 20.46], [0.93, 2.15, 21.47], [1.86, 4.63, 21.82], [4.66, 0.04, 22.85], [1.9, 9.18, 2.24], [4.69, 7.61, 3.28], [3.72, 11.24, 3.63], [0.96, 9.72, 4.65], [1.9, 7.29, 5.1], [4.66, 11.82, 6.03], [3.72, 9.4, 6.47], [0.98, 7.89, 7.45], [1.92, 11.48, 7.95], [4.6, 10.07, 8.91], [3.66, 7.48, 9.32], [0.51, 11.64, 10.51], [1.59, 9.15, 10.61], [4.44, 8.06, 11.63], [4.3, 11.76, 12.08], [0.9, 9.14, 13.08], [1.85, 11.48, 13.48], [4.59, 6.96, 14.49], [3.67, 9.35, 14.82], [0.88, 10.84, 15.84], [1.78, 7.21, 16.21], [4.58, 8.68, 17.26], [3.68, 11.1, 17.67], [0.9, 6.52, 18.64], [1.82, 8.96, 19.03], [4.6, 10.47, 20.01], [3.71, 6.78, 20.44], [0.92, 8.26, 21.46], [1.85, 10.73, 21.82], [4.66, 6.15, 22.85], [5.24, 3.74, 2.73], [2.47, 0.77, 2.87], [0.37, 5.88, 4.15], [3.14, 2.9, 4.18], [5.26, 1.91, 5.51], [2.48, 5.03, 5.57], [0.34, 3.99, 6.94], [3.18, 1.0, 7.02], [5.36, -0.0, 8.19], [2.47, 3.2, 8.35], [0.34, 2.13, 9.65], [3.16, 5.24, 9.75], [4.91, 3.65, 11.19], [2.89, 3.78, 12.73], [0.31, 0.63, 12.65], [2.37, 1.54, 14.02], [5.12, 4.67, 13.96], [0.31, 2.56, 15.38], [3.06, 5.52, 15.38], [5.17, 0.34, 16.77], [2.39, 3.34, 16.79], [0.3, 4.26, 18.11], [3.09, 1.14, 18.18], [5.2, 2.11, 19.52], [2.41, 5.1, 19.55], [0.33, 6.04, 20.89], [3.11, 2.92, 20.93], [5.22, 3.88, 22.22], [2.42, 0.73, 22.36], [5.24, 9.84, 2.73], [2.48, 6.88, 2.87], [0.37, 11.99, 4.17], [3.15, 9.01, 4.19], [5.27, 8.01, 5.55], [2.46, 11.13, 5.58], [0.38, 10.11, 6.96], [3.18, 7.14, 7.02], [5.27, 6.1, 8.4], [2.48, 9.24, 8.39], [2.81, 11.02, 10.14], [2.47, 7.06, 11.38], [5.22, 10.06, 11.15], [3.06, 9.79, 12.49], [0.16, 7.52, 11.63], [2.4, 7.68, 14.0], [5.18, 10.79, 13.96], [0.26, 8.61, 15.29], [3.07, 11.59, 15.46], [5.19, 6.44, 16.72], [2.39, 9.41, 16.76], [0.31, 10.38, 18.12], [3.08, 7.25, 18.15], [5.2, 8.22, 19.54], [2.41, 11.21, 19.58], [0.32, 12.15, 20.9], [3.11, 9.03, 20.93], [5.22, 9.98, 22.22], [2.42, 6.84, 22.36], [2.52, 0.97, 10.4]]}, "notes_on_the_results": {"doubts": ["For S in place of Ni, with one Ni vacancy, at the boundary: at its highest point in either direction the two sides have sheared by 0.4 Å, which one defect couldn't do to a wide boundary, so that barrier may depend on the cell's width."]}, "run_times": ["search for forms and paths on the learned potential PET-MAD (143 atoms): 7,723 s on 16 vCPUs (AMD EPYC).", "r²SCAN relaxations of forms, paths and saddles in the DFT code, 51 runs (95 to 143 atoms): 81 to 3,422 s each on 8 vCPUs (AMD EPYC, Intel Xeon).", "search for forms and paths on the learned potential PET-MAD, 13 runs (95 to 143 atoms): 3 to 2,834 s each on 8 vCPUs (AMD EPYC, Intel Xeon).", "r²SCAN single point, with a search for lower electronic states, in the DFT code, 6 runs (143 atoms): 36 to 46 s each on one H100.", "PBEsol stresses of the perfect crystal, for its lattice, in the DFT code (8 atoms): 54 s on 16 vCPUs (AMD EPYC).", "PBEsol single point, with a search for lower electronic states, in the DFT code, 2 runs (143 atoms): 19 to 20 s each on one H100.", "RPBE stresses of the perfect crystal, for its lattice, in the DFT code (8 atoms): 49 s on 16 vCPUs (AMD EPYC).", "RPBE single point, with a search for lower electronic states, in the DFT code, 2 runs (143 atoms): 18 to 19 s each on one H100.", "r²SCAN single point, with a search for lower electronic states, in the DFT code (144 atoms): 32 s on one H200.", "PBEsol single point, with a search for lower electronic states, in the DFT code (144 atoms): 21 s on one H200.", "RPBE single point, with a search for lower electronic states, in the DFT code (144 atoms): 19 s on one H200.", "r²SCAN single point, with a search for lower electronic states, in the DFT code, 7 runs (95 to 96 atoms): 362 to 1,147 s each on 8 vCPUs (AMD EPYC, AMD EPYC 9755, Intel Xeon).", "PBEsol single point, with a search for lower electronic states, in the DFT code, 3 runs (95 to 96 atoms): 172 to 273 s each on 8 vCPUs (AMD EPYC).", "RPBE single point, with a search for lower electronic states, in the DFT code, 3 runs (95 to 96 atoms): 156 to 168 s each on 8 vCPUs (AMD EPYC)."]}